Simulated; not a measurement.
{"material": "amorphous Si₅₆La₃₀Al₁₄ oxide", "family": "silicate, aluminate and oxynitride glasses", "design": {"Al": 14, "Mg": 0, "Sr": 0, "La": 30, "Y": 0, "Sc": 0, "Ta": 0, "Ti": 0, "nitrogen": 0}, "nominal_atomic_percent": {"Si": 20.14, "La": 10.79, "Al": 5.04, "O": 64.03}, "method": "One small cell of this glass, which a learned potential quenched from the melt. r²SCAN in the DFT code relaxed the atoms without spin, in a cell whose volume the potential had set, and HSE06 was run on the result. A gap lies between a cell's highest filled and lowest empty levels at Γ, so tail and defect states count. The formation energy is from the elements' crystals and O₂ and N₂ molecules, with no correction. The quench is many orders of magnitude faster than any real melt's, and the glass has no hydrogen or pores, so a deposited film may be denser or lighter. This composition may crystallise or unmix when it is really melted.", "check_against_measurements": "None of these values has been checked against measurements.", "atoms_in_the_cell": {"Al": 4, "La": 8, "O": 50, "Si": 16}, "shows_crystalline_order": false, "formation_energy_ev_per_atom": -3.183, "r2scan_gap_ev": 4.524, "hse06_gap_ev": 5.718, "relaxation": {"converged": true, "steps": 6, "energy_change_ev": -0.117, "largest_force_left_ev_per_angstrom": 0.062}, "structure_from_the_learned_potential": {"cubic_cell_side_angstrom": 10.444, "positions_angstrom": {"Al": [[9.679, 4.841, 7.201], [0.293, 10.026, 7.177], [3.867, 4.79, 8.645], [4.386, 2.375, 0.436]], "La": [[0.159, 0.456, 1.548], [1.766, 4.51, 5.235], [1.326, 2.722, 8.552], [7.565, 1.708, 2.726], [7.501, 6.493, 3.736], [6.501, 7.273, 9.864], [4.772, 8.012, 5.879], [3.183, 5.658, 1.81]], "O": [[3.634, 2.576, 1.997], [7.063, 1.202, 5.48], [0.171, 8.615, 8.286], [3.219, 6.277, 9.489], [6.282, 10.348, 2.462], [8.585, 1.098, 0.203], [6.012, 5.982, 5.654], [1.77, 0.647, 6.652], [5.623, 8.003, 3.62], [2.742, 2.063, 4.508], [0.041, 8.886, 0.532], [9.932, 4.48, 8.931], [2.827, 8.909, 9.944], [0.147, 3.496, 6.578], [9.147, 6.85, 9.755], [1.371, 4.383, 2.718], [4.898, 8.72, 1.003], [5.423, 5.557, 0.96], [7.976, 4.974, 6.964], [7.621, 0.732, 7.945], [3.786, 4.436, 3.835], [0.248, 6.222, 6.721], [7.651, 4.912, 10.348], [9.124, 7.905, 4.258], [2.465, 7.936, 7.473], [0.942, 2.709, 0.528], [6.724, 9.155, 6.325], [7.271, 4.389, 2.536], [3.156, 9.834, 4.6], [2.825, 7.634, 2.852], [5.874, 3.363, 6.451], [6.055, 2.899, 0.768], [0.852, 9.435, 3.468], [2.804, 4.238, 7.364], [4.424, 1.06, 6.204], [10.142, 0.728, 8.512], [2.747, 10.065, 1.917], [2.364, 6.753, 5.323], [5.539, 5.261, 8.184], [10.033, 4.978, 1.054], [7.19, 7.818, 1.626], [9.786, 2.63, 2.526], [5.322, 2.31, 4.071], [9.243, 10.182, 6.035], [9.176, 0.045, 3.491], [0.632, 8.787, 5.805], [4.831, 8.077, 8.411], [3.625, 3.486, 9.78], [8.377, 9.231, 9.408], [4.158, 0.717, 10.413]], "Si": [[6.036, 8.797, 2.255], [6.371, 4.889, 6.813], [3.867, 2.872, 3.53], [9.238, 5.258, 10.144], [7.649, 10.444, 6.465], [0.317, 3.642, 1.728], [3.298, 7.789, 8.862], [9.801, 8.381, 9.636], [5.66, 2.0, 5.651], [2.94, 0.763, 5.529], [8.638, 0.435, 9.194], [6.572, 4.408, 1.077], [9.875, 9.317, 4.454], [2.419, 9.113, 3.252], [3.69, 9.772, 0.586], [1.319, 7.405, 6.376]]}}, "structure_relaxed_by_dft": {"cubic_cell_side_angstrom": 10.444, "positions_angstrom": {"Al": [[9.665, 4.85, 7.223], [0.277, 10.012, 7.159], [3.856, 4.773, 8.644], [4.41, 2.368, 0.422]], "La": [[0.199, 0.464, 1.548], [1.748, 4.531, 5.257], [1.307, 2.739, 8.549], [7.577, 1.715, 2.673], [7.516, 6.489, 3.711], [6.519, 7.276, 9.87], [4.747, 7.98, 5.863], [3.181, 5.67, 1.818]], "O": [[3.661, 2.638, 1.979], [7.043, 1.173, 5.478], [0.126, 8.558, 8.221], [3.215, 6.25, 9.526], [6.263, 10.375, 2.426], [8.608, 1.084, 0.211], [5.991, 5.975, 5.629], [1.763, 0.651, 6.63], [5.668, 8.033, 3.633], [2.743, 2.064, 4.477], [0.07, 8.906, 0.47], [9.945, 4.513, 8.946], [2.829, 8.874, 10.0], [0.127, 3.502, 6.604], [9.15, 6.859, 9.768], [1.373, 4.397, 2.699], [4.908, 8.693, 1.021], [5.418, 5.536, 0.942], [7.958, 4.998, 6.974], [7.636, 0.733, 7.946], [3.799, 4.452, 3.856], [0.234, 6.207, 6.682], [7.641, 4.937, 10.326], [9.141, 7.89, 4.278], [2.452, 7.909, 7.531], [0.937, 2.744, 0.51], [6.712, 9.141, 6.365], [7.296, 4.383, 2.501], [3.169, 9.834, 4.616], [2.864, 7.654, 2.891], [5.887, 3.368, 6.42], [6.085, 2.889, 0.737], [0.851, 9.439, 3.475], [2.768, 4.24, 7.379], [4.408, 1.093, 6.205], [10.161, 0.678, 8.524], [2.763, 10.071, 1.944], [2.373, 6.775, 5.381], [5.506, 5.264, 8.152], [9.986, 4.979, 1.091], [7.215, 7.846, 1.627], [9.798, 2.632, 2.527], [5.324, 2.307, 4.054], [9.224, 10.164, 6.016], [9.152, 0.027, 3.467], [0.655, 8.795, 5.804], [4.824, 8.06, 8.443], [3.63, 3.457, 9.762], [8.366, 9.221, 9.391], [4.154, 0.697, 10.44]], "Si": [[6.061, 8.817, 2.258], [6.355, 4.901, 6.797], [3.879, 2.887, 3.52], [9.233, 5.274, 10.164], [7.63, 10.428, 6.475], [0.316, 3.647, 1.725], [3.299, 7.764, 8.907], [9.792, 8.386, 9.612], [5.658, 1.999, 5.63], [2.937, 0.781, 5.516], [8.647, 0.429, 9.2], [6.575, 4.402, 1.062], [9.853, 9.317, 4.444], [2.423, 9.12, 3.272], [3.704, 9.75, 0.616], [1.302, 7.409, 6.423]]}}, "run_times": ["a learned potential's quench at 7 K/ps in LAMMPS, 4 melts to a run, 4 runs (398 to 403 atoms): 3,530 to 3,688 s each on 4 vCPUs (AMD EPYC).", "a learned potential's quench of 6 small cells in LAMMPS (78 atoms): 297 s on 4 vCPUs (AMD EPYC).", "r²SCAN relaxation, 6 runs (78 to 83 atoms): 19 to 92 s each on 16 vCPUs (AMD EPYC, Intel Xeon).", "r²SCAN single point, 6 runs (78 to 83 atoms): 6 to 11 s each on 16 vCPUs (AMD EPYC, Intel Xeon).", "HSE06 single point, 6 runs (78 to 83 atoms): 13 to 23 s each on 16 vCPUs (AMD EPYC, Intel Xeon)."]}